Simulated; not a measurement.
{"material": "C2/c LuNbO₄(010) on Fm-3m Xe(111)", "family": "junctions of semiconductors and insulators", "design": {"substrate": "Xe", "film": "LuNbO4", "fit": 1}, "method": "One abrupt interface between two stoichiometric slabs in vacuum, at 0 K, with the film strained to the substrate. Indices are on the axes of each space group's standard setting. Each crystal was relaxed beforehand in r²SCAN+rVV10 in VASP. The learned potential PET-MAD ranked its faces and endings, and with D3 chose the arrangement, and but for magnetic metals and some other magnets set the film's thinning and inner displacements and each slab's far face, which DFT holds as they are. r²SCAN+rVV10 in our DFT code (PAW, 480 eV, dipole correction) relaxed up to 6 Å on each side of the interface, and the same atoms of each slab alone, for up to three pairs of endings. The values are those of the pair with the highest work of separation less the cost of its two cuts, which is the potential's less what the bare slabs gain in DFT. Band edges are those of the unstrained bulk crystals in HSE06, plus any spin–orbit shift from r²SCAN in VASP, lined up by the atoms' potentials in each slab's middle, and followed to the interface along any field there.", "check_against_measurements": {"summary": "The valence offsets were compared with published measurements on 103 pairs, whatever face was measured, and the conduction offsets on 40, many of them derived from measured gaps. They were 0.91 and 0.93 eV off (root mean square). Half of the valence offsets were within 0.38 eV, but 19 missed by over 1 eV, and the worst by 3.9 eV. Sorted afterwards, those with a face that is said to be made neutral by a partly filled plane, or with a warning of a field, did no better than predicting no change, and those with a gap of over 6 eV were about 1.2 eV off. The work and the dipole are unchecked. About a fifth of the library was added after this comparison: most of its magnets, ordered alloys and semimetals, every crystal of over 24 atoms, and those with Pr, Nd or a noble gas.", "properties": {"valence offset": {"bar": "missed, with a mean error in a change of 0.92 eV, against a bar of 0.35 and 1.76 for predicting no change", "least_change_taken_as_resolved": "0.95 eV"}, "conduction offset": {"bar": "missed, with a mean error in a change of 0.70 eV, against a bar of 0.35 and 1.42 for predicting no change", "least_change_taken_as_resolved": "0.95 eV"}}}, "known_limit": "Where our DFT code holds a lanthanide's 4f shell in the core, it uses pslibrary's PAW files with an added f projector. That projector was set by agreement with VASP, so a repeat in VASP isn't wholly independent. Our DFT code often warns that a k-mesh, which is shifted off Γ, lacks the crystal's symmetry. For 107 bulk crystals with that warning, the HSE06 gaps were within 0.1 eV of VASP's. Its effect on the slabs is untested.", "warnings": ["The 4f electrons of Lu are held in the core, as for a trivalent atom, by pslibrary's PAW files with an added f projector that was set by agreement with VASP.", "Nothing tests how far the two crystals would react in time, or whether this interface could be grown. Other faces, endings or oxygen contents can give very different values."], "substrate": {"formula": "Xe", "space_group": "Fm-3m", "lattice_lengths_A": [6.121, 6.121, 6.121], "face": "(111)", "cells_in_the_ending": 1, "outer_planes_before_relaxing": "Xe, Xe at 3.5 Å", "hse06_gap_eV": 6.97, "r2scan_rvv10_gap_without_spin_orbit_coupling_eV": 6.83, "spin_orbit_coupling_included": true, "bare_ionisation_energy_eV": 7.96, "bare_electron_affinity_eV": 0.99}, "film": {"formula": "LuNbO4", "space_group": "C2/c", "lattice_lengths_A": [6.954, 10.71, 5.019], "face": "(010)", "cells_in_the_ending": 1, "outer_planes_before_relaxing": "O₂, LuNb at 1.0 Å, O₂ at 1.9 Å, O₂ at 2.6 Å", "on_the_relaxed_bare_face": "each element's outermost atom lies at a depth of 0.0 Å for O, 1.0 Å for Nb and 1.0 Å for Lu", "note": "The lattice lengths are the unstrained crystal's, and the bare levels the strained film's.", "hse06_gap_eV": 5.2, "r2scan_rvv10_gap_without_spin_orbit_coupling_eV": 4.1, "spin_orbit_coupling_included": true, "bare_ionisation_energy_eV": 8.68, "bare_electron_affinity_eV": 3.47}, "fit": "3 cells of LuNbO₄(010) on 5 of Xe(111), with [102] along [1-21], in 81.1 Å² and 174 atoms; the film is strained by +4.3% and +0.2% in the plane and −1.3% along its normal", "values": {"valence_offset_eV": -0.56, "conduction_offset_eV": -2.32, "work_of_separation_J_per_m2": 0.19, "shortest_distance_across_A": 3.54, "interface_dipole_eV": 0.16, "alignment": "staggered (type II), with the lower conduction edge in LuNbO₄ and the higher valence edge in Xe"}, "standard_errors": {}, "definitions": {"valence_offset_eV": "The film's valence edge less the substrate's.", "conduction_offset_eV": "The film's conduction edge less the substrate's.", "work_of_separation_J_per_m2": "The energy to part the interface into two relaxed slabs, with the film still strained.", "shortest_distance_across_A": "The shortest distance between an atom of the substrate and one of the film.", "interface_dipole_eV": "How far joining raises the film's levels against the substrate's, from where a common vacuum level puts them."}, "search": ["the learned potential PET-MAD, with D3's dispersion, relaxed 32 placings, and has a work of separation of 0.12 J/m² for this one", "LuNbO₄ ends, before relaxing and in one cell of its face, in O₂, LuNb at 1.0 Å, O₂ at 1.9 Å, O₂ at 2.6 Å"], "other_endings": [], "bonding": "shortest distance across 3.54 Å (O–Xe, the film's atom first); contacts within 1.17 times their covalent radii and 0.7 Å of both atoms' shortest: none", "structure": {"cell_A": [[0.0, 7.497, 0.0], [-10.82, -3.748, 0.0], [0.0, 0.0, 56.0]], "symbols": "Xe Xe Xe Xe Xe Xe Xe Xe Xe Xe Xe Xe Xe Xe Xe Xe Xe Xe Xe Xe Xe Xe Xe Xe Xe Xe Xe Xe Xe Xe O O Lu Nb O O O O Nb Lu O O O O Lu Nb O O O O Nb Lu O O O O Lu Nb O O O O Nb Lu O O O O Lu Nb O O O O Nb Lu O O O O Lu Nb O O O O Nb Lu O O O O Lu Nb O O O O Nb Lu O O O O Lu Nb O O O O Nb Lu O O O O Lu Nb O O O O Nb Lu O O O O Lu Nb O O O O Nb Lu O O O O Lu Nb O O O O Nb Lu O O O O Lu Nb O O O O Nb Lu O O O O Lu Nb O O O O Nb Lu O O", "substrate_atoms": 30, "positions_from_the_learned_potential_A": [[-6.5, 1.24, 7.3], [-8.67, 2.5, 10.92], [-10.82, 3.75, 14.53], [-6.49, 1.25, 18.06], [-8.64, 2.52, 21.67], [-8.63, -0.02, 25.24], [-2.17, 1.24, 7.3], [-4.34, 2.5, 10.92], [-6.49, 3.75, 14.53], [-2.16, 1.25, 18.06], [-4.33, 2.52, 21.68], [-4.33, -0.0, 25.27], [-4.34, 4.99, 7.3], [-6.5, -1.25, 10.92], [-8.66, -0.0, 14.53], [-4.33, 5.0, 18.06], [-6.48, -1.24, 21.67], [-6.48, 3.69, 25.44], [-8.66, -2.51, 7.3], [-0.01, 2.5, 10.92], [-2.16, 3.75, 14.53], [-8.66, -2.5, 18.06], [-10.82, -1.22, 21.65], [-10.81, -3.7, 25.23], [-0.01, 4.99, 7.3], [-2.18, 6.25, 10.92], [-4.33, 0.0, 14.53], [-10.82, 1.25, 18.06], [-2.16, 6.27, 21.65], [-2.16, 3.81, 25.31], [-9.78, 3.88, 48.69], [-3.06, 0.02, 48.7], [-1.01, 0.07, 47.7], [-4.62, 0.07, 47.73], [-1.15, 2.08, 46.87], [-4.48, 1.8, 46.86], [-2.62, -0.11, 46.06], [-10.21, -3.5, 46.06], [-2.8, 5.69, 45.22], [-2.8, 1.94, 45.11], [-4.88, 1.62, 44.19], [-0.73, 2.27, 44.19], [-2.5, 0.37, 43.39], [-3.1, 3.52, 43.4], [-4.6, 0.07, 42.46], [-1.0, 0.07, 42.33], [-1.18, 5.87, 41.45], [-0.81, 1.76, 41.46], [-2.61, 3.63, 40.79], [-2.99, 0.25, 40.79], [-2.8, 1.94, 39.91], [-2.8, 5.69, 39.78], [-1.3, 1.65, 38.85], [-0.7, 5.99, 38.85], [-9.72, 4.12, 38.11], [-3.1, -0.23, 38.11], [-1.0, 0.07, 37.18], [-4.61, 0.07, 37.05], [-1.18, 2.12, 36.17], [-4.42, 1.76, 36.17], [-2.61, -0.11, 35.5], [-10.2, -3.5, 35.51], [-2.8, 5.69, 34.63], [-2.8, 1.94, 34.5], [-4.9, 1.65, 33.56], [-0.7, 2.24, 33.57], [-2.53, 0.39, 32.76], [-3.07, 3.5, 32.77], [-1.0, 3.81, 31.86], [-1.0, 0.07, 31.74], [-1.19, 5.86, 30.9], [-0.82, 1.77, 30.9], [-2.67, 3.68, 30.1], [-2.95, 0.2, 30.09], [-2.81, 1.94, 29.25], [-2.81, 5.69, 29.26], [-1.26, 1.88, 28.27], [-0.75, 5.74, 28.27], [-6.17, 0.13, 48.69], [-10.28, 0.02, 48.7], [-8.22, 0.07, 47.7], [-1.01, 3.82, 47.73], [-8.36, 2.08, 46.87], [-0.87, 5.55, 46.86], [-9.83, -0.11, 46.06], [-6.61, 0.24, 46.06], [-10.02, -1.81, 45.22], [-10.02, 1.94, 45.11], [-1.27, 5.37, 44.19], [-7.94, 2.27, 44.19], [-9.72, 0.37, 43.39], [-10.32, 3.52, 43.4], [-1.0, 3.82, 42.46], [-8.21, 0.07, 42.33], [-8.4, -1.63, 41.45], [-8.02, 1.76, 41.46], [-9.83, 3.63, 40.79], [-10.2, 0.25, 40.79], [-10.01, 1.94, 39.91], [-10.01, -1.81, 39.78], [-8.51, 1.65, 38.85], [-7.91, -1.51, 38.85], [-6.11, 0.37, 38.11], [-10.32, -0.23, 38.11], [-8.21, 0.07, 37.18], [-1.0, 3.81, 37.05], [-8.4, 2.12, 36.17], [-0.81, 5.51, 36.17], [-9.83, -0.11, 35.5], [-6.59, 0.25, 35.51], [-10.01, -1.81, 34.63], [-10.01, 1.94, 34.5], [-1.3, 5.39, 33.56], [-7.91, 2.24, 33.57], [-9.74, 0.39, 32.76], [-10.29, 3.49, 32.77], [-8.21, 3.82, 31.86], [-8.21, 0.07, 31.74], [-8.4, -1.63, 30.9], [-8.03, 1.77, 30.9], [-9.89, 3.68, 30.1], [-10.16, 0.2, 30.09], [-10.02, 1.94, 29.25], [-10.02, -1.81, 29.26], [-8.48, 1.89, 28.26], [-7.97, -1.75, 28.27], [-2.57, 3.88, 48.69], [-6.67, 3.76, 48.7], [-4.62, 3.82, 47.7], [-8.22, 3.82, 47.73], [-4.75, 5.83, 46.87], [-8.09, -1.94, 46.86], [-6.23, 3.64, 46.06], [-3.0, 3.99, 46.06], [-6.41, 1.94, 45.22], [-6.41, -1.8, 45.11], [-8.49, -2.13, 44.19], [-4.33, -1.48, 44.19], [-6.11, 4.12, 43.39], [-6.71, -0.23, 43.4], [-8.21, 3.82, 42.46], [-4.61, 3.81, 42.33], [-4.79, 2.12, 41.45], [-4.42, 5.51, 41.46], [-6.22, -0.11, 40.79], [-6.59, 4.0, 40.79], [-6.41, -1.81, 39.91], [-6.41, 1.94, 39.78], [-4.9, 5.39, 38.85], [-4.3, 2.24, 38.85], [-2.5, 4.12, 38.11], [-6.71, 3.52, 38.11], [-4.6, 3.82, 37.18], [-8.21, 3.81, 37.05], [-4.79, -1.63, 36.17], [-8.02, -1.99, 36.17], [-6.22, 3.63, 35.5], [-2.99, 4.0, 35.51], [-6.41, 1.94, 34.63], [-6.41, -1.81, 34.5], [-8.51, -2.1, 33.56], [-4.3, 5.99, 33.57], [-6.14, 4.14, 32.77], [-6.68, -0.25, 32.77], [-4.6, 0.07, 31.86], [-4.6, 3.81, 31.74], [-4.79, 2.11, 30.9], [-4.42, 5.52, 30.9], [-6.28, -0.07, 30.09], [-6.55, 3.95, 30.1], [-6.42, -1.81, 29.24], [-6.42, 1.95, 29.26], [-4.87, 5.63, 28.26], [-4.36, 2.01, 28.26]], "relaxed_positions_A": [[-6.5, 1.24, 7.3], [-8.67, 2.5, 10.92], [-10.82, 3.75, 14.53], [-6.49, 1.25, 18.06], [-8.61, 2.5, 21.7], [-8.72, 0.01, 25.2], [-2.17, 1.24, 7.3], [-4.34, 2.5, 10.92], [-6.49, 3.75, 14.53], [-2.16, 1.25, 18.06], [-4.3, 2.52, 21.74], [-4.32, 0.02, 25.25], [-4.34, 4.99, 7.3], [-6.5, -1.25, 10.92], [-8.66, 0.0, 14.53], [-4.33, 5.0, 18.06], [-6.46, -1.26, 21.68], [-6.49, 3.65, 25.62], [-8.66, -2.51, 7.3], [-0.01, 2.5, 10.92], [-2.16, 3.75, 14.53], [-8.66, -2.5, 18.06], [-10.82, -1.24, 21.67], [-10.74, -3.65, 25.34], [-0.01, 4.99, 7.3], [-2.18, 6.25, 10.92], [-4.33, 0.0, 14.53], [-10.82, 1.25, 18.06], [-2.11, 6.26, 21.72], [-2.26, 3.87, 25.49], [-9.78, 3.88, 48.6], [-3.06, 0.01, 48.6], [-1.01, 0.07, 47.61], [-4.62, 0.07, 47.63], [-1.15, 2.08, 46.77], [-4.48, 1.8, 46.77], [-2.62, -0.11, 45.96], [-10.22, -3.51, 45.96], [-2.8, 5.69, 45.12], [-2.81, 1.94, 45.01], [-4.88, 1.62, 44.09], [-0.73, 2.27, 44.1], [-2.5, 0.36, 43.3], [-3.11, 3.52, 43.3], [-4.61, 0.07, 42.37], [-1.0, 0.06, 42.24], [-1.19, 5.87, 41.36], [-0.81, 1.76, 41.36], [-2.62, 3.63, 40.69], [-2.99, 0.24, 40.7], [-2.8, 1.94, 39.82], [-2.8, 5.69, 39.69], [-1.3, 1.64, 38.75], [-0.7, 5.99, 38.76], [-9.72, 4.11, 38.02], [-3.11, -0.23, 38.02], [-1.0, 0.07, 37.09], [-4.61, 0.06, 36.96], [-1.19, 2.12, 36.07], [-4.42, 1.76, 36.08], [-2.62, -0.12, 35.41], [-10.2, -3.5, 35.41], [-2.8, 5.69, 34.53], [-2.8, 1.94, 34.4], [-4.91, 1.64, 33.47], [-0.7, 2.24, 33.47], [-2.54, 0.39, 32.71], [-3.07, 3.49, 32.72], [-1.0, 3.81, 31.78], [-1.0, 0.06, 31.7], [-1.19, 5.87, 30.85], [-0.81, 1.76, 30.85], [-2.64, 3.69, 30.06], [-2.97, 0.19, 30.05], [-2.8, 1.94, 29.21], [-2.81, 5.68, 29.23], [-1.25, 1.86, 28.24], [-0.75, 5.75, 28.24], [-6.18, 0.13, 48.6], [-10.28, 0.01, 48.6], [-8.23, 0.07, 47.61], [-1.01, 3.82, 47.63], [-8.36, 2.08, 46.77], [-0.87, 5.55, 46.77], [-9.84, -0.11, 45.96], [-6.61, 0.24, 45.96], [-10.02, -1.81, 45.12], [-10.02, 1.94, 45.01], [-1.27, 5.37, 44.09], [-7.94, 2.27, 44.1], [-9.72, 0.36, 43.3], [-10.32, 3.52, 43.3], [-1.0, 3.81, 42.37], [-8.21, 0.06, 42.24], [-8.4, -1.63, 41.36], [-8.03, 1.76, 41.36], [-9.83, 3.63, 40.69], [-10.2, 0.24, 40.7], [-10.02, 1.94, 39.82], [-10.02, -1.81, 39.69], [-8.51, 1.64, 38.75], [-7.91, -1.51, 38.76], [-6.11, 0.36, 38.02], [-10.32, -0.23, 38.02], [-8.21, 0.07, 37.09], [-1.0, 3.81, 36.96], [-8.4, 2.12, 36.07], [-0.81, 5.51, 36.08], [-9.83, -0.12, 35.41], [-6.6, 0.24, 35.41], [-10.02, -1.81, 34.53], [-10.02, 1.94, 34.4], [-1.3, 5.39, 33.47], [-7.91, 2.24, 33.47], [-9.76, 0.39, 32.71], [-10.28, 3.49, 32.72], [-8.21, 3.81, 31.78], [-8.21, 0.07, 31.7], [-8.4, -1.63, 30.85], [-8.02, 1.76, 30.85], [-9.86, 3.69, 30.06], [-10.18, 0.19, 30.06], [-10.02, 1.94, 29.21], [-10.02, -1.81, 29.23], [-8.47, 1.87, 28.24], [-7.97, -1.73, 28.24], [-2.57, 3.88, 48.6], [-6.67, 3.76, 48.6], [-4.62, 3.82, 47.61], [-8.23, 3.82, 47.63], [-4.76, 5.83, 46.77], [-8.09, -1.95, 46.77], [-6.23, 3.64, 45.96], [-3.0, 3.99, 45.96], [-6.41, 1.94, 45.12], [-6.41, -1.81, 45.01], [-8.49, -2.13, 44.09], [-4.34, -1.48, 44.1], [-6.11, 4.11, 43.3], [-6.71, -0.23, 43.3], [-8.21, 3.81, 42.37], [-4.61, 3.81, 42.24], [-4.79, 2.12, 41.36], [-4.42, 5.51, 41.36], [-6.22, -0.12, 40.69], [-6.6, 3.99, 40.7], [-6.41, -1.81, 39.82], [-6.41, 1.94, 39.69], [-4.91, 5.39, 38.75], [-4.31, 2.24, 38.76], [-2.5, 4.11, 38.02], [-6.71, 3.52, 38.02], [-4.61, 3.81, 37.09], [-8.21, 3.81, 36.96], [-4.79, -1.63, 36.07], [-8.03, -1.99, 36.08], [-6.22, 3.63, 35.41], [-2.99, 3.99, 35.41], [-6.41, 1.94, 34.53], [-6.41, -1.81, 34.4], [-8.51, -2.1, 33.47], [-4.31, 5.99, 33.47], [-6.15, 4.14, 32.71], [-6.67, -0.26, 32.71], [-4.61, 0.07, 31.78], [-4.61, 3.81, 31.7], [-4.8, 2.12, 30.85], [-4.42, 5.51, 30.85], [-6.25, -0.06, 30.05], [-6.57, 3.94, 30.05], [-6.41, -1.81, 29.21], [-6.41, 1.95, 29.22], [-4.86, 5.61, 28.24], [-4.35, 2.02, 28.24]], "largest_force_eV_per_A": 0.033}, "notes_on_the_results": {"warnings": ["In the slab of LuNbO₄, the elements' potentials have shifted from the bulk's by amounts that differ by 0.36 eV, and their mean places its edges."]}, "run_times": ["structure search with the learned potential PET-MAD and D3 (174 atoms): 615 s on 16 vCPUs (AMD EPYC).", "r²SCAN+rVV10 potentials and edges of a bulk crystal in our DFT code (1 atoms): 4 s on 16 vCPUs (AMD EPYC).", "HSE06 band edges of a bulk crystal in our DFT code (1 atoms): 6 s on 16 vCPUs (AMD EPYC).", "r²SCAN+rVV10 potentials and edges of a bulk crystal in our DFT code (12 atoms): 8 s on 16 vCPUs (AMD EPYC).", "HSE06 band edges of a bulk crystal in our DFT code (12 atoms): 42 s on 16 vCPUs (AMD EPYC).", "r²SCAN+rVV10 relaxation of a slab in our DFT code, 2 runs (144 to 174 atoms): 604 to 4,128 s each on 16 vCPUs (AMD EPYC, Intel Xeon).", "r²SCAN+rVV10 single point of a slab in our DFT code, 2 runs (144 to 174 atoms): 373 to 1,131 s each on 16 vCPUs (AMD EPYC).", "r²SCAN+rVV10 relaxation of a slab in our DFT code (30 atoms): 17 s on 16 vCPUs (AMD EPYC).", "r²SCAN+rVV10 single point of a slab in our DFT code (30 atoms): 24 s on 16 vCPUs (AMD EPYC)."]}